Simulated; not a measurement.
{"series": "Al clusters on bare MgO(100)", "what_changes": "the number of atoms", "about": "These values are gathered from the members' own records, and the series may have further members that aren't given here. A pair of members is compared in the methods that have both. The methods disagree on it if two put it in opposite orders, each by more than any stated margin, and it's otherwise too close to tell if one is within that margin. Signs are counted likewise. A percentage is null where the mean size is within the margin. Agreement between methods doesn't show that they're right.", "quantities": [{"quantity": "binding of the last atom, against a lone adatom, in eV", "methods_and_checks": ["Slab DFT in our DFT code, on the lowest flat and heaped clusters that a search with learned potentials and DFT found. Each semilocal method relaxed those, and any hybrid's or VASP's values are single points. A positive binding is a gain. One that breaks or much stretches a bond of the slab counts as reacted, and is used only where no other was found, or where most clusters react. A cluster is heaped if an atom sits on top of others, or stands over 1.2 Å above one and clearly further from the slab, so an upright one counts. Any other is called flat, and can be tilted, puckered or even three-dimensional. Either may be a saddle. This method missed our own marks against measurements. In r²SCAN+rVV10, dimers' binding on metals had a median error of 47% (0.09 eV; always guessing the measured median gives 34%), too strong in 6 of 14, with the right sign in 10 of 11 changes over 0.1 eV. Lone atoms' binding, nearly all on metals, had a median error of 26% (0.53 eV; always guessing the measured median gives 15%), too strong in 21 of 26, with the right sign in 48 of 62 changes over 0.1 eV. Whether the flat cluster of six is the lower gave the observed wetting in 50 of 59 pairs, and wrongly said 'wets' in 9 and 'does not wet' in 0, while guessing that metals alone are wetted gets 50. No nitride, silica or passivated face was among these. The search can miss a form's lowest cluster, and the slab, its mesh or a sheet's cell can be too small. A search of twice the effort from another seed, on 25 random pairs whose surface mostly stays intact, ended over 0.1 eV lower for 8 of 129 structures and as much higher for 1 (by at most 1.2 eV, or 11% of that one's binding against free atoms). It found 6 forms that the first hadn't, and missed 3. With a denser mesh (and a metal one layer thicker) or a wider sheet, the binding per atom of 12 clusters of four against free atoms moved by at most 0.09 eV (2%). Heaped less flat moved by at most 0.11 eV (10% of its mean size), but for one case whose new search missed the lowest heap, by 2.0 eV."], "members": [{"member": "2 atoms", "r²SCAN+rVV10": 1.31, "PBEsol": 1.39, "rev-vdW-DF2": 1.2, "HSE06+D3(BJ)": 1.31}, {"member": "3 atoms", "r²SCAN+rVV10": 1.17, "PBEsol": 1.37, "rev-vdW-DF2": 1.19}, {"member": "4 atoms", "r²SCAN+rVV10": 2.14, "PBEsol": 2.37, "rev-vdW-DF2": 2.11}, {"member": "5 atoms", "note": "Its own record lists doubts.", "r²SCAN+rVV10": 1.11, "PBEsol": 1.26, "rev-vdW-DF2": 0.97}, {"member": "6 atoms", "note": "Its own record lists doubts.", "r²SCAN+rVV10": 1.29, "PBEsol": 1.41, "rev-vdW-DF2": 1.32}], "agreement": {"margin": 0.05, "all methods": {"on_each_member's_sign": {"agree": 5, "disagree": 0}, "on_each_pair's_order": {"agree": 7, "disagree": 0, "too_close_to_tell": 3}}, "PBEsol against r²SCAN+rVV10": {"on_each_member's_sign": {"agree": 5, "disagree": 0}, "on_each_pair's_order": {"agree": 7, "disagree": 0, "too_close_to_tell": 3}, "mean_difference": 0.156, "mean_absolute_difference_as_percent_of_the_mean_size": 11.1, "mean_absolute_difference_in_changes_between_members_as_percent_of_their_mean_size": 17.3}, "rev-vdW-DF2 against r²SCAN+rVV10": {"on_each_member's_sign": {"agree": 5, "disagree": 0}, "on_each_pair's_order": {"agree": 8, "disagree": 0, "too_close_to_tell": 2}, "mean_difference": -0.046, "mean_absolute_difference_as_percent_of_the_mean_size": 4.7, "mean_absolute_difference_in_changes_between_members_as_percent_of_their_mean_size": 21.4}}}, {"quantity": "energy per atom over the bulk metal, in eV", "methods_and_checks": ["Slab DFT in our DFT code, on the lowest flat and heaped clusters that a search with learned potentials and DFT found. Each semilocal method relaxed those, and any hybrid's or VASP's values are single points. A positive binding is a gain. One that breaks or much stretches a bond of the slab counts as reacted, and is used only where no other was found, or where most clusters react. A cluster is heaped if an atom sits on top of others, or stands over 1.2 Å above one and clearly further from the slab, so an upright one counts. Any other is called flat, and can be tilted, puckered or even three-dimensional. Either may be a saddle. This method missed our own marks against measurements. In r²SCAN+rVV10, dimers' binding on metals had a median error of 47% (0.09 eV; always guessing the measured median gives 34%), too strong in 6 of 14, with the right sign in 10 of 11 changes over 0.1 eV. Lone atoms' binding, nearly all on metals, had a median error of 26% (0.53 eV; always guessing the measured median gives 15%), too strong in 21 of 26, with the right sign in 48 of 62 changes over 0.1 eV. Whether the flat cluster of six is the lower gave the observed wetting in 50 of 59 pairs, and wrongly said 'wets' in 9 and 'does not wet' in 0, while guessing that metals alone are wetted gets 50. No nitride, silica or passivated face was among these. The search can miss a form's lowest cluster, and the slab, its mesh or a sheet's cell can be too small. A search of twice the effort from another seed, on 25 random pairs whose surface mostly stays intact, ended over 0.1 eV lower for 8 of 129 structures and as much higher for 1 (by at most 1.2 eV, or 11% of that one's binding against free atoms). It found 6 forms that the first hadn't, and missed 3. With a denser mesh (and a metal one layer thicker) or a wider sheet, the binding per atom of 12 clusters of four against free atoms moved by at most 0.09 eV (2%). Heaped less flat moved by at most 0.11 eV (10% of its mean size), but for one case whose new search missed the lowest heap, by 2.0 eV."], "members": [{"member": "2 atoms", "r²SCAN+rVV10": 1.61, "PBEsol": 1.71, "rev-vdW-DF2": 1.5}, {"member": "3 atoms", "r²SCAN+rVV10": 1.44, "PBEsol": 1.49, "rev-vdW-DF2": 1.31}, {"member": "4 atoms", "r²SCAN+rVV10": 1.11, "PBEsol": 1.12, "rev-vdW-DF2": 0.98}, {"member": "5 atoms", "note": "Its own record lists doubts.", "r²SCAN+rVV10": 1.12, "PBEsol": 1.13, "rev-vdW-DF2": 1.01}, {"member": "6 atoms", "note": "Its own record lists doubts.", "r²SCAN+rVV10": 1.09, "PBEsol": 1.1, "rev-vdW-DF2": 0.97}], "agreement": {"margin": 0.04, "all methods": {"on_each_member's_sign": {"agree": 5, "disagree": 0}, "on_each_pair's_order": {"agree": 7, "disagree": 0, "too_close_to_tell": 3}}, "PBEsol against r²SCAN+rVV10": {"on_each_member's_sign": {"agree": 5, "disagree": 0}, "on_each_pair's_order": {"agree": 7, "disagree": 0, "too_close_to_tell": 3}, "mean_difference": 0.036, "mean_absolute_difference_as_percent_of_the_mean_size": 2.8, "mean_absolute_difference_in_changes_between_members_as_percent_of_their_mean_size": 16.1}, "rev-vdW-DF2 against r²SCAN+rVV10": {"on_each_member's_sign": {"agree": 5, "disagree": 0}, "on_each_pair's_order": {"agree": 7, "disagree": 0, "too_close_to_tell": 3}, "mean_difference": -0.12, "mean_absolute_difference_as_percent_of_the_mean_size": 9.4, "mean_absolute_difference_in_changes_between_members_as_percent_of_their_mean_size": 4.4}}}, {"quantity": "heaped less flat, for the whole cluster (positive if flat is lower), in eV", "methods_and_checks": ["Slab DFT in our DFT code, on the lowest flat and heaped clusters that a search with learned potentials and DFT found. Each semilocal method relaxed those, and any hybrid's or VASP's values are single points. A positive binding is a gain. One that breaks or much stretches a bond of the slab counts as reacted, and is used only where no other was found, or where most clusters react. A cluster is heaped if an atom sits on top of others, or stands over 1.2 Å above one and clearly further from the slab, so an upright one counts. Any other is called flat, and can be tilted, puckered or even three-dimensional. Either may be a saddle. This method missed our own marks against measurements. In r²SCAN+rVV10, dimers' binding on metals had a median error of 47% (0.09 eV; always guessing the measured median gives 34%), too strong in 6 of 14, with the right sign in 10 of 11 changes over 0.1 eV. Lone atoms' binding, nearly all on metals, had a median error of 26% (0.53 eV; always guessing the measured median gives 15%), too strong in 21 of 26, with the right sign in 48 of 62 changes over 0.1 eV. Whether the flat cluster of six is the lower gave the observed wetting in 50 of 59 pairs, and wrongly said 'wets' in 9 and 'does not wet' in 0, while guessing that metals alone are wetted gets 50. No nitride, silica or passivated face was among these. The search can miss a form's lowest cluster, and the slab, its mesh or a sheet's cell can be too small. A search of twice the effort from another seed, on 25 random pairs whose surface mostly stays intact, ended over 0.1 eV lower for 8 of 129 structures and as much higher for 1 (by at most 1.2 eV, or 11% of that one's binding against free atoms). It found 6 forms that the first hadn't, and missed 3. With a denser mesh (and a metal one layer thicker) or a wider sheet, the binding per atom of 12 clusters of four against free atoms moved by at most 0.09 eV (2%). Heaped less flat moved by at most 0.11 eV (10% of its mean size), but for one case whose new search missed the lowest heap, by 2.0 eV."], "members": [{"member": "3 atoms", "r²SCAN+rVV10": 0.02, "PBEsol": 0.01, "rev-vdW-DF2": 0.05}, {"member": "4 atoms", "r²SCAN+rVV10": 0.75, "PBEsol": 0.72, "HSE06+D3(BJ)": 0.83}, {"member": "5 atoms", "note": "Its own record lists doubts.", "r²SCAN+rVV10": -0.34, "PBEsol": -0.43, "rev-vdW-DF2": -0.27}, {"member": "6 atoms", "note": "Its own record lists doubts.", "r²SCAN+rVV10": 0.01, "PBEsol": 0.08, "rev-vdW-DF2": 0.14, "HSE06+D3(BJ)": 0.15}], "agreement": {"margin": 0.05, "all methods": {"on_each_member's_sign": {"agree": 2, "disagree": 0, "too_close_to_tell": 2}, "on_each_pair's_order": {"agree": 5, "disagree": 0, "too_close_to_tell": 1}}, "PBEsol against r²SCAN+rVV10": {"on_each_member's_sign": {"agree": 2, "disagree": 0, "too_close_to_tell": 2}, "on_each_pair's_order": {"agree": 5, "disagree": 0, "too_close_to_tell": 1}, "mean_difference": -0.015, "mean_absolute_difference_as_percent_of_the_mean_size": 17.9, "mean_absolute_difference_in_changes_between_members_as_percent_of_their_mean_size": 15.2}, "rev-vdW-DF2 against r²SCAN+rVV10": {"on_each_member's_sign": {"agree": 1, "disagree": 0, "too_close_to_tell": 2}, "on_each_pair's_order": {"agree": 2, "disagree": 0, "too_close_to_tell": 1}, "mean_difference": 0.0767, "mean_absolute_difference_as_percent_of_the_mean_size": 62.2, "mean_absolute_difference_in_changes_between_members_as_percent_of_their_mean_size": 27.8}, "HSE06+D3(BJ) against r²SCAN+rVV10": {"on_each_member's_sign": {"agree": 1, "disagree": 0, "too_close_to_tell": 1}, "on_each_pair's_order": {"agree": 1, "disagree": 0}, "mean_difference": 0.11, "mean_absolute_difference_as_percent_of_the_mean_size": 28.9, "mean_absolute_difference_in_changes_between_members_as_percent_of_their_mean_size": 8.1}}}]}